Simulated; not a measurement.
{"formula": "Ba4Cu2O7", "space_group": "P2_1/c", "property": "Bader charges", "method": {"name": "r²SCAN, with Bader's analysis of the density", "program": "our DFT code", "known_error": "In our tests on over 100 crystals, our DFT code's and VASP's mean charges of an element differed by 0.01 e in the median, and by about 0.3 e at most, in perchlorates, where our DFT code's match a calculation with all the electrons."}, "notes": ["Sites are numbered by element in the order of the structure's list, and are given only where an element's atoms differ by 0.05 e or more.", "A Bader charge is not an oxidation state: in a salt it's usually smaller, and in an alloy it also counts how the atoms share the space.", "Our own script averages the atoms' charges, and gives any maximum of the density on a bond between two like atoms of a non-metal or metalloid to those atoms.", "The remaining notes are on the crystal's structure and ground state.", "In our tests on oxides and fluorides of Cu or Ag that is beyond divalent, the gap in r²SCAN was typically 45 to 65% narrower than HSE06's, which may itself be too wide."], "structure": {"cell": {"a": 7.016, "b": 5.73, "c": 11.353, "beta": 113.91}, "sites": [["Ba", "4e", 0.2869, 0.2407, 0.9387], ["Ba", "4e", 0.2871, 0.7361, 0.7051], ["Cu", "4e", 0.0002, 0.7451, 0.3838], ["O", "2a", 0, 0, 0], ["O", "4e", -0.0001, 0.0201, 0.7232], ["O", "4e", 0.2938, 0.2399, 0.6851], ["O", "4e", 0.2943, 0.743, 0.9616]], "relaxed_in": "r²SCAN", "starting_structure": "a guess, made by putting other elements into another crystal's structure, and relaxing or resizing it with learned potentials"}, "values": {"mean_charges_e": {"Ba": 1.53, "Cu": 1.19, "O": -1.22}, "charges_of_unlike_sites_e": {"O1": -1.22, "O2": -1.14, "O3": -1.25, "O4": -1.25}, "mean_basin_volumes_Å3": {"Ba": 23.3, "Cu": 9.9, "O": 13.6}}, "ground_state": {"method": "r²SCAN", "program": "our DFT code", "energy_above_hull_meV_per_atom": 0, "magnetic_order": "none"}, "run_times": {"this_property": ["Our DFT code, r²SCAN single point with Bader charges (26 atoms, 96 k-points): 18 s on 16 vCPUs (AMD EPYC)."]}}